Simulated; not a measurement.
{"material": "Imma SiB₃(110) on P-4m2 InGaP₂(100) [zincblende (110)]", "family": "junctions of semiconductors and insulators", "design": {"substrate": "InGaP2", "film": "SiB3", "fit": 1}, "method": "One abrupt interface between two stoichiometric slabs in vacuum, at 0 K, with the film strained to the substrate. Indices are on the axes of each space group's standard setting. Each crystal was relaxed beforehand in r²SCAN+rVV10 in VASP. The learned potential PET-MAD ranked its faces and endings, and with D3 chose the arrangement, and but for magnetic metals and some other magnets set the film's thinning and inner displacements and each slab's far face, which DFT holds as they are. r²SCAN+rVV10 in our DFT code (PAW, 480 eV, dipole correction) relaxed up to 6 Å on each side of the interface, and the same atoms of each slab alone, for up to three pairs of endings. The values are those of the pair with the highest work of separation less the cost of its two cuts, which is the potential's less what the bare slabs gain in DFT. Band edges are those of the unstrained bulk crystals in HSE06, plus any spin–orbit shift from r²SCAN in VASP, lined up by the atoms' potentials in each slab's middle, and followed to the interface along any field there.", "check_against_measurements": {"summary": "The valence offsets were compared with published measurements on 103 pairs, whatever face was measured, and the conduction offsets on 40, many of them derived from measured gaps. They were 0.91 and 0.93 eV off (root mean square). Half of the valence offsets were within 0.38 eV, but 19 missed by over 1 eV, and the worst by 3.9 eV. Sorted afterwards, those with a face that is said to be made neutral by a partly filled plane, or with a warning of a field, did no better than predicting no change, and those with a gap of over 6 eV were about 1.2 eV off. The work and the dipole are unchecked. About a fifth of the library was added after this comparison: most of its magnets, ordered alloys and semimetals, every crystal of over 24 atoms, and those with Pr, Nd or a noble gas.", "properties": {"valence offset": {"bar": "missed, with a mean error in a change of 0.92 eV, against a bar of 0.35 and 1.76 for predicting no change", "least_change_taken_as_resolved": "0.95 eV"}, "conduction offset": {"bar": "missed, with a mean error in a change of 0.70 eV, against a bar of 0.35 and 1.42 for predicting no change", "least_change_taken_as_resolved": "0.95 eV"}}}, "known_limit": "Our DFT code often warns that a k-mesh, which is shifted off Γ, lacks the crystal's symmetry. For 107 bulk crystals with that warning, the HSE06 gaps were within 0.1 eV of VASP's. Its effect on the slabs is untested.", "warnings": ["Under this face, InGaP₂'s ordered cell has planes with unlike shares of In and Ga, where a random alloy's are alike. So its bare levels and the values belong to this ordering and ending, and needn't be the alloy's.", "InGaP₂ is a small ordered cell, which stands for a crystal whose mixed atoms are usually disordered. Its gap and band edges may differ from a random one's by a few tenths of an eV.", "Only those faces of SiB₃ that have small cells were tried, so it may have one of lower energy.", "Nothing tests how far the two crystals would react in time, or whether this interface could be grown. Other faces, endings or oxygen contents can give very different values."], "caution": "Some of these results are doubtful; see the notes after them.", "substrate": {"formula": "InGaP2", "space_group": "P-4m2", "lattice_lengths_A": [3.985, 3.985, 5.709], "face": "(100)", "cells_in_the_ending": 1, "outer_planes_before_relaxing": "GaP, InP at 2.0 Å", "on_the_relaxed_bare_face": "each element's outermost atom lies at a depth of 0.0 Å for P, 0.7 Å for Ga and 2.1 Å for In", "hse06_gap_eV": 1.78, "r2scan_rvv10_gap_without_spin_orbit_coupling_eV": 1.39, "spin_orbit_coupling_included": true, "bare_ionisation_energy_eV": 5.76, "bare_electron_affinity_eV": 3.98}, "film": {"formula": "SiB3", "space_group": "Imma", "lattice_lengths_A": [8.352, 12.542, 6.2], "face": "(110)", "cells_in_the_ending": 1, "outer_planes_before_relaxing": "B, SiB₂ at 0.4 Å, B₂ at 1.1 Å, Si₂B₂ at 1.6 Å", "on_the_relaxed_bare_face": "each element's outermost atom lies at a depth of 0.0 Å for B and 0.7 Å for Si", "note": "The lattice lengths are the unstrained crystal's, and the bare levels the strained film's.", "hse06_gap_eV": 2.19, "r2scan_rvv10_gap_without_spin_orbit_coupling_eV": 1.53, "spin_orbit_coupling_included": false, "bare_ionisation_energy_eV": 5.28, "bare_electron_affinity_eV": 3.09}, "fit": "2 cells of SiB₃(110) on 4 of InGaP₂(100), with [1-1-1] along [010], in 91.0 Å² and 320 atoms; the film is strained by +1.6% and −4.2% in the plane and +0.6% along its normal", "values": {"valence_offset_eV": -0.37, "conduction_offset_eV": 0.04, "work_of_separation_J_per_m2": 2.07, "shortest_distance_across_A": 1.94, "interface_dipole_eV": -0.84, "alignment": "between types I and II, as the two conduction edges are nearly level"}, "standard_errors": {}, "definitions": {"valence_offset_eV": "The film's valence edge less the substrate's.", "conduction_offset_eV": "The film's conduction edge less the substrate's.", "work_of_separation_J_per_m2": "The energy to part the interface into two relaxed slabs, with the film still strained.", "shortest_distance_across_A": "The shortest distance between an atom of the substrate and one of the film.", "interface_dipole_eV": "How far joining raises the film's levels against the substrate's, from where a common vacuum level puts them."}, "search": ["the learned potential PET-MAD, with D3's dispersion, relaxed 32 placings of 2 pairs of endings, and has a work of separation of 2.27 J/m² for this one", "InGaP₂ ends, before relaxing and in one cell of its face, in GaP, InP at 2.0 Å", "SiB₃ ends, before relaxing and in one cell of its face, in B, SiB₂ at 0.4 Å, B₂ at 1.1 Å, Si₂B₂ at 1.6 Å", "InGaP₂'s indices are on its ordered cell's axes, and its (100) is the (110) face of its parent zincblende"], "other_endings": ["in the same DFT with InGaP₂ ending in InP, GaP at 2.0 Å, which ranks 0.26 J/m² behind: valence offset −0.34 eV, conduction offset +0.06 eV, dipole −0.48 eV and work of separation 1.82 J/m², with a bare ionisation energy of 5.42 eV for InGaP₂ and B–P nearest across (its joined cell's furthest atom, of In, moved 0.77 Å; less sure, for next to no gap in the joined cell)"], "bonding": "shortest distance across 1.94 Å (B–P, the film's atom first); contacts within 1.17 times their covalent radii and 0.7 Å of both atoms' shortest: B–P 4.4 per nm² at 1.94–2.03 Å, B–Ga 2.2 per nm² at 2.04–2.08 Å, Si–Ga 2.2 per nm² at 2.34–2.42 Å, Si–P 1.1 per nm² at 2.45 Å", "structure": {"cell_A": [[-7.969, 0.0, 0.0], [-3.985, -11.418, 0.0], [0.0, 0.0, 60.48]], "symbols": "In P Ga P In P Ga P In P Ga P In P Ga P In P Ga P In P Ga P In P Ga P In P Ga P In P Ga P In P Ga P In P Ga P In P Ga P In P Ga P In P Ga P In P Ga P In P Ga P In P Ga P In P Ga P In P Ga P In P Ga P In P Ga P In P Ga P In P Ga P In P Ga P B B B Si B B Si B B Si B B Si B B B B B B Si B B Si B B Si B B Si B B B B B B Si B B Si B B Si B B Si B B B B B B Si B B Si B B Si B B Si B B B B B B Si B B Si B B Si B B Si B B B B B B Si B B Si B B Si B B Si B B B B B B Si B B Si B B Si B B Si B B B B B B Si B B Si B B Si B B Si B B B B B B Si B B Si B B Si B B Si B B B B B B Si B B Si B B Si B B Si B B B B B B Si B B Si B B Si B B Si B B B B B B Si B B Si B B Si B B Si B B B B B B Si B B Si B B Si B B Si B B B B B B Si B B Si B B Si B B Si B B B", "substrate_atoms": 96, "positions_from_the_learned_potential_A": [[-7.98, -6.11, 7.11], [-5.98, -1.76, 6.54], [-5.98, -2.86, 8.65], [-7.97, -4.18, 8.68], [-7.97, -5.72, 10.72], [-5.98, -1.58, 10.68], [-5.98, -2.85, 12.68], [-7.97, -4.16, 12.68], [-7.97, -5.71, 14.68], [-5.98, -1.55, 14.68], [-5.98, -2.85, 16.67], [-7.97, -4.16, 16.67], [-7.97, -5.71, 18.66], [-5.98, -1.55, 18.66], [-5.98, -2.85, 20.65], [-7.97, -4.16, 20.65], [-7.97, -5.71, 22.65], [-5.98, -1.55, 22.65], [-5.98, -2.88, 24.61], [-8.02, -4.12, 24.6], [-7.94, -5.8, 26.47], [-6.01, -1.44, 26.48], [-6.85, -2.47, 28.34], [-6.7, -4.73, 28.34], [-3.99, -6.11, 7.11], [-2.0, -1.76, 6.54], [-1.99, -2.86, 8.65], [-3.98, -4.18, 8.68], [-3.98, -5.72, 10.72], [-1.99, -1.58, 10.68], [-1.99, -2.85, 12.68], [-3.98, -4.16, 12.68], [-3.98, -5.71, 14.68], [-1.99, -1.55, 14.68], [-1.99, -2.85, 16.67], [-3.98, -4.16, 16.67], [-3.98, -5.71, 18.66], [-1.99, -1.55, 18.66], [-1.99, -2.85, 20.65], [-3.98, -4.16, 20.65], [-3.98, -5.71, 22.65], [-1.99, -1.55, 22.65], [-2.09, -2.89, 24.63], [-4.03, -4.23, 24.79], [-4.06, -5.53, 27.1], [-2.07, -1.57, 26.61], [-2.63, -2.16, 28.8], [-3.15, -4.34, 29.4], [-3.99, -0.4, 7.11], [-5.98, -7.47, 6.54], [-5.98, -8.57, 8.65], [-7.97, -9.88, 8.68], [-3.98, -0.01, 10.72], [-5.98, -7.28, 10.68], [-5.98, -8.56, 12.68], [-7.97, -9.87, 12.68], [-3.98, 0.0, 14.68], [-5.98, -7.26, 14.68], [-5.98, -8.56, 16.67], [-7.97, -9.87, 16.67], [-3.98, 0.0, 18.66], [-5.98, -7.26, 18.66], [-5.98, -8.56, 20.65], [-7.97, -9.87, 20.65], [-3.98, 0.0, 22.65], [-5.98, -7.26, 22.65], [-5.9, -8.63, 24.52], [-7.96, -9.84, 24.63], [-8.0, -11.3, 26.68], [-5.86, -7.22, 26.31], [-5.79, -8.44, 28.24], [-7.82, -9.74, 28.64], [-7.98, -0.4, 7.11], [-9.97, -7.47, 6.54], [-9.96, -8.57, 8.65], [-3.98, -9.88, 8.68], [-7.97, -0.01, 10.72], [-9.96, -7.28, 10.68], [-9.96, -8.56, 12.68], [-3.98, -9.87, 12.68], [0.0, 0.0, 14.68], [-9.96, -7.26, 14.68], [-9.96, -8.56, 16.67], [-3.98, -9.87, 16.67], [0.0, 0.0, 18.66], [-9.96, -7.26, 18.66], [-9.96, -8.56, 20.65], [-3.98, -9.87, 20.65], [0.0, 0.0, 22.65], [-9.96, -7.26, 22.65], [-9.96, -8.52, 24.69], [-3.94, -9.89, 24.62], [-4.08, -11.36, 26.65], [-10.02, -7.21, 26.73], [-9.26, -7.96, 28.85], [-4.14, -10.05, 28.74], [-4.03, -0.52, 53.94], [-2.45, -0.82, 53.72], [-6.98, -10.71, 53.72], [-10.14, -9.49, 53.41], [-3.63, -1.93, 53.1], [-8.58, -10.6, 53.08], [-6.92, -1.32, 52.51], [-4.98, -0.9, 52.56], [-5.75, -11.11, 52.59], [-3.84, -10.62, 52.38], [-2.16, -1.37, 52.12], [-7.09, -10.1, 52.11], [-8.66, -2.55, 51.66], [-3.78, -1.47, 51.36], [-8.39, -11.08, 51.36], [-2.7, -0.05, 51.07], [-11.11, -9.92, 50.57], [-10.05, -8.48, 50.27], [-9.38, -10.25, 50.25], [-7.03, -1.67, 50.07], [-3.68, -8.65, 49.53], [-10.66, -11.22, 49.5], [-5.8, -11.41, 49.21], [-4.09, -10.28, 49.04], [-8.87, -9.03, 49.04], [-1.16, -2.22, 48.92], [-4.3, -2.38, 48.55], [-9.27, -10.65, 48.54], [-3.98, -0.51, 47.94], [-3.57, -9.08, 47.83], [-10.88, -10.83, 47.81], [-9.83, -9.4, 47.48], [-8.25, -2.18, 47.1], [-6.56, -2.55, 46.76], [-7.18, -0.76, 46.76], [-6.17, -11.05, 46.64], [-5.87, -9.21, 46.06], [-0.81, -0.9, 46.03], [-9.15, -8.72, 45.68], [-1.22, -2.54, 45.56], [-6.06, -1.38, 45.52], [-4.11, -0.9, 45.41], [-4.47, -8.73, 45.06], [-7.39, -0.41, 45.03], [-11.07, -9.99, 44.45], [-6.08, -8.87, 44.33], [-0.72, -1.37, 44.33], [-7.0, -1.74, 43.99], [-3.43, -0.22, 43.61], [-6.37, -10.21, 43.28], [-1.71, -0.55, 43.26], [-9.27, -9.11, 43.15], [-7.97, -10.4, 42.55], [-2.98, -1.53, 42.54], [-6.09, -1.72, 42.18], [-4.38, -0.6, 42.05], [-5.19, -10.78, 42.04], [-3.48, -9.66, 41.92], [-6.59, -9.84, 41.56], [-1.6, -0.98, 41.55], [-8.27, -2.27, 40.94], [-7.86, -10.83, 40.84], [-3.21, -1.17, 40.82], [-6.15, -11.16, 40.49], [-10.54, -9.64, 40.11], [-8.85, -10.01, 39.77], [-3.49, -2.51, 39.76], [-6.47, -1.39, 39.64], [-10.15, -10.97, 39.06], [-3.11, -8.36, 39.03], [-5.46, -10.47, 38.69], [-3.51, -10.0, 38.57], [-8.35, -8.84, 38.53], [-6.4, -8.36, 38.42], [-8.76, -10.48, 38.06], [-3.7, -2.16, 38.04], [-3.4, -0.32, 37.45], [-10.36, -10.62, 37.34], [-10.98, -8.83, 37.33], [-9.29, -9.2, 36.99], [-7.71, -1.98, 36.61], [-6.67, -0.55, 36.29], [-6.0, -2.3, 36.26], [-5.59, -10.86, 36.16], [-0.3, -0.73, 35.55], [-5.29, -9.0, 35.55], [-8.4, -9.17, 35.18], [-8.65, -2.35, 35.06], [-5.5, -1.1, 35.05], [-7.77, -11.4, 34.88], [-6.89, -0.16, 34.59], [-3.91, -8.45, 34.57], [-10.49, -9.7, 34.02], [-8.16, -1.15, 33.85], [-5.52, -8.62, 33.85], [-6.41, -1.44, 33.51], [-6.9, -11.37, 33.04], [-1.2, -0.32, 32.8], [-5.82, -9.95, 32.82], [-8.88, -8.87, 32.42], [-2.46, -1.26, 31.97], [-7.39, -10.06, 31.97], [-5.74, -0.81, 31.67], [-3.79, -0.29, 31.44], [-4.63, -10.51, 31.67], [-10.65, -10.1, 31.5], [-0.98, -0.74, 31.09], [-5.93, -9.49, 31.14], [-7.49, -1.95, 30.53], [-2.53, -0.74, 30.27], [-7.12, -10.51, 30.26], [-5.35, -10.79, 30.1], [-10.0, -6.23, 53.94], [-8.42, -6.53, 53.72], [-8.97, -5.0, 53.72], [-4.17, -3.78, 53.41], [-9.61, -7.64, 53.1], [-2.6, -4.89, 53.08], [-4.93, -7.03, 52.51], [-2.99, -6.61, 52.56], [-7.74, -5.4, 52.59], [-5.83, -4.91, 52.38], [-8.14, -7.08, 52.12], [-9.09, -4.39, 52.11], [-6.67, -8.26, 51.66], [-9.75, -7.18, 51.36], [-2.41, -5.37, 51.36], [-8.67, -5.76, 51.07], [-5.14, -4.21, 50.57], [-4.07, -2.77, 50.27], [-3.4, -4.54, 50.25], [-5.04, -7.38, 50.07], [-5.67, -2.94, 49.53], [-4.68, -5.51, 49.5], [-7.79, -5.7, 49.21], [-6.08, -4.57, 49.04], [-2.89, -3.32, 49.04], [-7.14, -7.93, 48.92], [-10.27, -8.09, 48.55], [-3.29, -4.94, 48.54], [-9.96, -6.22, 47.94], [-5.57, -3.37, 47.83], [-4.9, -5.12, 47.81], [-3.85, -3.69, 47.48], [-6.25, -7.88, 47.1], [-4.57, -8.26, 46.76], [-5.19, -6.47, 46.76], [-8.16, -5.34, 46.64], [-7.86, -3.5, 46.06], [-6.79, -6.61, 46.03], [-3.17, -3.01, 45.68], [-7.2, -8.25, 45.56], [-4.07, -7.09, 45.52], [-10.09, -6.61, 45.41], [-6.47, -3.02, 45.06], [-5.4, -6.12, 45.03], [-5.1, -4.28, 44.45], [-8.07, -3.16, 44.33], [-6.69, -7.08, 44.33], [-5.01, -7.45, 43.99], [-9.4, -5.93, 43.61], [-8.36, -4.5, 43.28], [-7.69, -6.26, 43.26], [-3.3, -3.4, 43.15], [-1.99, -4.69, 42.55], [-8.96, -7.24, 42.54], [-4.1, -7.43, 42.18], [-2.39, -6.31, 42.05], [-7.19, -5.07, 42.04], [-5.47, -3.95, 41.92], [-8.58, -4.13, 41.56], [-7.58, -6.69, 41.55], [-6.27, -7.98, 40.94], [-1.88, -5.12, 40.84], [-9.18, -6.88, 40.82], [-8.14, -5.45, 40.49], [-4.56, -3.93, 40.11], [-2.88, -4.3, 39.77], [-9.47, -8.22, 39.76], [-4.47, -7.1, 39.64], [-4.17, -5.26, 39.06], [-5.1, -2.65, 39.03], [-7.46, -4.76, 38.69], [-5.5, -4.3, 38.57], [-2.37, -3.13, 38.53], [-8.39, -2.66, 38.42], [-2.78, -4.77, 38.06], [-9.68, -7.87, 38.04], [-9.38, -6.03, 37.45], [-4.38, -4.91, 37.34], [-5.0, -3.12, 37.33], [-3.32, -3.5, 36.99], [-5.72, -7.69, 36.61], [-4.67, -6.26, 36.29], [-4.0, -8.01, 36.26], [-7.58, -5.16, 36.16], [-6.28, -6.44, 35.55], [-7.27, -3.29, 35.54], [-2.39, -3.46, 35.17], [-6.69, -8.05, 35.07], [-3.51, -6.82, 35.05], [-9.75, -5.71, 34.91], [-4.9, -5.88, 34.57], [-5.9, -2.73, 34.55], [-4.55, -3.99, 34.02], [-6.17, -6.86, 33.83], [-7.49, -2.9, 33.81], [-4.44, -7.19, 33.54], [-8.86, -5.67, 33.09], [-7.17, -6.04, 32.72], [-7.79, -4.25, 32.74], [-2.85, -3.12, 32.58], [-8.49, -6.99, 32.0], [-9.42, -4.37, 32.05], [-3.8, -6.67, 31.72], [-9.85, -6.04, 31.6], [-6.7, -4.83, 31.44], [-4.63, -4.54, 31.34], [-7.12, -6.49, 30.99], [-8.07, -3.81, 31.04], [-5.58, -7.64, 30.48], [-8.77, -6.53, 30.31], [-9.41, -4.86, 30.35], [-7.65, -5.15, 29.96]], "relaxed_positions_A": [[-7.98, -6.11, 7.11], [-5.98, -1.76, 6.54], [-5.98, -2.86, 8.65], [-7.97, -4.18, 8.68], [-7.97, -5.72, 10.72], [-5.98, -1.58, 10.68], [-5.98, -2.85, 12.68], [-7.97, -4.16, 12.68], [-7.97, -5.71, 14.68], [-5.98, -1.55, 14.68], [-5.98, -2.85, 16.67], [-7.97, -4.16, 16.67], [-7.97, -5.71, 18.66], [-5.98, -1.55, 18.66], [-5.98, -2.85, 20.65], [-7.97, -4.16, 20.65], [-7.97, -5.71, 22.65], [-5.98, -1.55, 22.65], [-5.96, -2.88, 24.61], [-8.0, -4.12, 24.61], [-7.94, -5.78, 26.48], [-5.97, -1.45, 26.49], [-6.86, -2.48, 28.33], [-6.68, -4.73, 28.35], [-3.99, -6.11, 7.11], [-2.0, -1.76, 6.54], [-1.99, -2.86, 8.65], [-3.98, -4.18, 8.68], [-3.98, -5.72, 10.72], [-1.99, -1.58, 10.68], [-1.99, -2.85, 12.68], [-3.98, -4.16, 12.68], [-3.98, -5.71, 14.68], [-1.99, -1.55, 14.68], [-1.99, -2.85, 16.67], [-3.98, -4.16, 16.67], [-3.98, -5.71, 18.66], [-1.99, -1.55, 18.66], [-1.99, -2.85, 20.65], [-3.98, -4.16, 20.65], [-3.98, -5.71, 22.65], [-1.99, -1.55, 22.65], [-2.07, -2.88, 24.63], [-4.01, -4.23, 24.8], [-4.12, -5.52, 27.12], [-2.03, -1.55, 26.62], [-2.6, -2.15, 28.81], [-3.13, -4.34, 29.41], [-3.99, -0.4, 7.11], [-5.98, -7.47, 6.54], [-5.98, -8.57, 8.65], [-7.97, -9.88, 8.68], [-3.98, -0.01, 10.72], [-5.98, -7.28, 10.68], [-5.98, -8.56, 12.68], [-7.97, -9.87, 12.68], [-3.98, 0.0, 14.68], [-5.98, -7.26, 14.68], [-5.98, -8.56, 16.67], [-7.97, -9.87, 16.67], [-3.98, 0.0, 18.66], [-5.98, -7.26, 18.66], [-5.98, -8.56, 20.65], [-7.97, -9.87, 20.65], [-3.98, 0.0, 22.65], [-5.98, -7.26, 22.65], [-5.91, -8.65, 24.52], [-7.97, -9.84, 24.64], [-7.96, -11.3, 26.7], [-5.86, -7.24, 26.31], [-5.74, -8.5, 28.23], [-7.81, -9.73, 28.67], [-7.98, -0.4, 7.11], [-9.97, -7.47, 6.54], [-9.96, -8.57, 8.65], [-3.98, -9.88, 8.68], [-7.97, -0.01, 10.72], [-9.96, -7.28, 10.68], [-9.96, -8.56, 12.68], [-3.98, -9.87, 12.68], [0.0, 0.0, 14.68], [-9.96, -7.26, 14.68], [-9.96, -8.56, 16.67], [-3.98, -9.87, 16.67], [0.0, 0.0, 18.66], [-9.96, -7.26, 18.66], [-9.96, -8.56, 20.65], [-3.98, -9.87, 20.65], [0.0, 0.0, 22.65], [-9.96, -7.26, 22.65], [-9.95, -8.5, 24.69], [-3.93, -9.88, 24.61], [-4.02, -11.37, 26.62], [-10.04, -7.18, 26.74], [-9.21, -7.89, 28.82], [-4.14, -10.12, 28.78], [-4.04, -0.48, 53.97], [-2.46, -0.78, 53.75], [-6.99, -10.67, 53.75], [-10.15, -9.45, 53.44], [-3.64, -1.89, 53.13], [-8.59, -10.56, 53.12], [-6.93, -1.28, 52.54], [-4.99, -0.87, 52.59], [-5.76, -11.07, 52.62], [-3.85, -10.59, 52.41], [-2.17, -1.34, 52.15], [-7.1, -10.07, 52.14], [-8.67, -2.51, 51.69], [-3.79, -1.43, 51.4], [-8.4, -11.04, 51.39], [-2.71, -0.01, 51.1], [-11.12, -9.88, 50.6], [-10.06, -8.45, 50.3], [-9.39, -10.22, 50.28], [-7.04, -1.63, 50.1], [-3.69, -8.61, 49.57], [-10.67, -11.18, 49.53], [-5.81, -11.37, 49.24], [-4.1, -10.24, 49.07], [-8.88, -8.99, 49.07], [-1.17, -2.18, 48.95], [-4.31, -2.34, 48.58], [-9.28, -10.61, 48.57], [-3.99, -0.47, 47.97], [-3.58, -9.04, 47.86], [-10.89, -10.8, 47.84], [-9.84, -9.36, 47.51], [-8.26, -2.14, 47.13], [-6.57, -2.51, 46.8], [-7.19, -0.72, 46.79], [-6.18, -11.02, 46.67], [-5.88, -9.17, 46.09], [-0.82, -0.86, 46.06], [-9.16, -8.68, 45.71], [-1.23, -2.5, 45.6], [-6.07, -1.34, 45.55], [-4.12, -0.86, 45.44], [-4.48, -8.69, 45.09], [-7.4, -0.37, 45.06], [-11.08, -9.95, 44.48], [-6.09, -8.83, 44.36], [-0.72, -1.33, 44.36], [-7.01, -1.7, 44.02], [-3.44, -0.19, 43.64], [-6.38, -10.17, 43.31], [-1.72, -0.51, 43.29], [-9.28, -9.07, 43.18], [-7.98, -10.36, 42.58], [-2.99, -1.5, 42.57], [-6.1, -1.68, 42.21], [-4.39, -0.57, 42.09], [-5.2, -10.74, 42.07], [-3.49, -9.62, 41.95], [-6.6, -9.8, 41.59], [-1.61, -0.95, 41.58], [-8.28, -2.23, 40.97], [-7.87, -10.79, 40.87], [-3.22, -1.13, 40.85], [-6.16, -11.12, 40.52], [-10.55, -9.6, 40.14], [-8.86, -9.98, 39.8], [-3.5, -2.47, 39.8], [-6.48, -1.35, 39.67], [-10.16, -10.93, 39.09], [-3.12, -8.32, 39.07], [-5.47, -10.43, 38.72], [-3.52, -9.97, 38.6], [-8.36, -8.81, 38.56], [-6.41, -8.33, 38.45], [-8.77, -10.44, 38.1], [-3.71, -2.13, 38.07], [-3.42, -0.28, 37.48], [-10.37, -10.59, 37.37], [-10.99, -8.79, 37.36], [-9.3, -9.17, 37.02], [-7.72, -1.94, 36.65], [-6.68, -0.51, 36.32], [-6.01, -2.27, 36.29], [-5.6, -10.83, 36.19], [-0.31, -0.69, 35.58], [-5.3, -8.96, 35.59], [-8.38, -9.13, 35.22], [-8.66, -2.32, 35.09], [-5.51, -1.07, 35.08], [-7.79, -11.38, 34.9], [-6.9, -0.13, 34.6], [-3.91, -8.43, 34.61], [-10.53, -9.67, 34.03], [-8.16, -1.13, 33.88], [-5.53, -8.6, 33.88], [-6.42, -1.42, 33.52], [-6.9, -11.37, 33.07], [-1.21, -0.33, 32.83], [-5.83, -9.94, 32.84], [-8.88, -8.88, 32.46], [-2.46, -1.28, 32.0], [-7.39, -10.07, 31.99], [-5.74, -0.87, 31.65], [-3.8, -0.31, 31.47], [-4.64, -10.52, 31.71], [-10.68, -10.11, 31.4], [-0.99, -0.75, 31.13], [-5.94, -9.5, 31.16], [-7.52, -1.96, 30.52], [-2.54, -0.75, 30.29], [-7.13, -10.52, 30.3], [-5.37, -10.81, 30.13], [-10.01, -6.19, 53.97], [-8.43, -6.49, 53.75], [-8.98, -4.96, 53.75], [-4.18, -3.74, 53.44], [-9.62, -7.6, 53.13], [-2.61, -4.86, 53.12], [-4.94, -6.99, 52.54], [-3.0, -6.58, 52.59], [-7.75, -5.36, 52.62], [-5.84, -4.88, 52.41], [-8.15, -7.05, 52.15], [-9.1, -4.36, 52.14], [-6.68, -8.22, 51.69], [-9.76, -7.14, 51.4], [-2.42, -5.33, 51.39], [-8.68, -5.72, 51.1], [-5.15, -4.17, 50.6], [-4.08, -2.74, 50.3], [-3.41, -4.51, 50.28], [-5.05, -7.34, 50.1], [-5.68, -2.9, 49.57], [-4.69, -5.47, 49.53], [-7.8, -5.66, 49.24], [-6.09, -4.53, 49.07], [-2.9, -3.28, 49.07], [-7.15, -7.89, 48.95], [-10.28, -8.05, 48.58], [-3.3, -4.9, 48.57], [-9.97, -6.18, 47.97], [-5.58, -3.33, 47.86], [-4.91, -5.09, 47.84], [-3.86, -3.66, 47.51], [-6.26, -7.85, 47.13], [-4.58, -8.22, 46.8], [-5.2, -6.43, 46.79], [-8.17, -5.31, 46.67], [-7.87, -3.46, 46.09], [-6.8, -6.57, 46.06], [-3.18, -2.97, 45.71], [-7.21, -8.21, 45.6], [-4.08, -7.05, 45.55], [-10.1, -6.57, 45.44], [-6.48, -2.98, 45.09], [-5.41, -6.08, 45.06], [-5.11, -4.24, 44.48], [-8.08, -3.12, 44.36], [-6.7, -7.04, 44.36], [-5.02, -7.41, 44.02], [-9.41, -5.9, 43.64], [-8.37, -4.47, 43.31], [-7.7, -6.22, 43.29], [-3.31, -3.36, 43.18], [-2.0, -4.65, 42.58], [-8.97, -7.21, 42.57], [-4.11, -7.39, 42.21], [-2.4, -6.27, 42.09], [-7.2, -5.03, 42.07], [-5.48, -3.91, 41.95], [-8.59, -4.09, 41.59], [-7.59, -6.66, 41.58], [-6.28, -7.94, 40.97], [-1.89, -5.08, 40.87], [-9.19, -6.84, 40.85], [-8.15, -5.41, 40.52], [-4.57, -3.89, 40.14], [-2.89, -4.27, 39.8], [-9.48, -8.18, 39.8], [-4.48, -7.06, 39.67], [-4.18, -5.22, 39.09], [-5.11, -2.61, 39.07], [-7.47, -4.72, 38.72], [-5.51, -4.26, 38.6], [-2.38, -3.1, 38.56], [-8.4, -2.62, 38.45], [-2.79, -4.74, 38.1], [-9.69, -7.84, 38.07], [-9.39, -5.99, 37.48], [-4.39, -4.88, 37.37], [-5.01, -3.08, 37.36], [-3.33, -3.46, 37.02], [-5.73, -7.65, 36.65], [-4.68, -6.22, 36.32], [-4.01, -7.98, 36.29], [-7.59, -5.12, 36.19], [-6.29, -6.4, 35.58], [-7.28, -3.26, 35.57], [-2.38, -3.45, 35.21], [-6.69, -8.02, 35.1], [-3.52, -6.8, 35.08], [-9.76, -5.7, 34.93], [-4.9, -5.85, 34.59], [-5.89, -2.7, 34.58], [-4.54, -3.97, 34.03], [-6.17, -6.84, 33.86], [-7.49, -2.89, 33.84], [-4.44, -7.18, 33.55], [-8.85, -5.67, 33.11], [-7.17, -6.04, 32.74], [-7.79, -4.23, 32.77], [-2.84, -3.13, 32.61], [-8.47, -7.0, 32.02], [-9.41, -4.37, 32.06], [-3.78, -6.68, 31.72], [-9.84, -6.04, 31.62], [-6.69, -4.83, 31.48], [-4.64, -4.56, 31.32], [-7.1, -6.5, 31.02], [-8.05, -3.81, 31.06], [-5.57, -7.65, 30.5], [-8.74, -6.52, 30.32], [-9.39, -4.86, 30.37], [-7.63, -5.15, 29.99]], "largest_force_eV_per_A": 0.035}, "notes_on_the_results": {"warnings": ["The joined cell has rearranged, moving an atom of P in InGaP₂ by 1.4 Å, and another search could end elsewhere."]}, "run_times": ["structure search with the learned potential PET-MAD and D3 (320 atoms): 675 s on 16 vCPUs (Intel Xeon).", "r²SCAN+rVV10 potentials and edges of a bulk crystal in our DFT code, 2 runs (4 to 32 atoms): 5 to 14 s each on 16 vCPUs (AMD EPYC).", "HSE06 band edges of a bulk crystal in our DFT code, 2 runs (4 to 32 atoms): 8 to 16 s each on 16 vCPUs (AMD EPYC, Intel Xeon).", "r²SCAN+rVV10 relaxation of a slab in our DFT code, 5 runs (96 to 320 atoms): 90 to 1,148 s each on 16 vCPUs (AMD EPYC, Intel Xeon).", "r²SCAN+rVV10 single point of a slab in our DFT code, 5 runs (96 to 320 atoms): 76 to 741 s each on 16 vCPUs (AMD EPYC, Intel Xeon)."]}